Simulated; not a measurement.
{"series": "Selective deposition: each precursor on a layer of PhCOOH [benzoic acid] on bare W(110)", "what_changes": "the precursor", "about": "These values are gathered from the members' own records, and the series may have further members that aren't given here. A pair of members is compared in the methods that have both. The methods disagree on it if two put it in opposite orders, each by more than any stated margin, and it's otherwise too close to tell if one is within that margin. Signs are counted likewise. A percentage is null where the mean size is within the margin. Agreement between methods doesn't show that they're right.", "quantities": [{"quantity": "the whole precursor's adsorption energy on the full layer, in eV", "methods_and_checks": ["Plane-wave PAW DFT on slabs in the DFT code. Learned potentials proposed the structures, r²SCAN+rVV10 converged them, and any other method is a single point on those. Energies have no zero-point terms. Each member has the fastest of its searched reactions, by transition-state theory at 250 °C and 10 Pa, so the sort can change along the series. A product can fall back until its by-product leaves, or until a further step uses it up, which is assumed to take a second. An H atom that splits off an arriving molecule on a metal is assumed not to return. The layer is one packing in a small periodic cell, on an ideal slab, and a missing molecule repeats in every cell. A real layer has a range of gaps, and boundaries and dirt, and can spread aside to make room. A co-reactant can also change it, as by hydrolysing a silane's remaining ligands. So these numbers don't say whether a real film grows. No barrier in a layer has been checked against a measurement. Forty cases on layers were searched again, from another seed and with twice the effort. In r²SCAN+rVV10, 76 bound states moved by 0.06 eV on average (5% of the binding), and three were lower by 0.2 to 0.9 eV. 126 reactions' tops moved by 0.15 eV (13% of their mean distance from the gas's level): 12 were lower by 0.2 to 1.3 eV, and 14 higher by 0.2 to 1.0. So the fastest rate at 250 °C moved over a hundredfold on 17 of 75 faces. Both searches share their potentials and their rules for sites, and can miss the same path. These are calculated steps on ideal slabs, and no forecast of whether or where a film grows, even where the methods agree. A rule that we built on such steps called 22 of 50 published cases of selective deposition rightly (44%), where always saying “no selectivity” gets 25."], "members": [{"member": "Hf(NMe₂)₄ [tetrakis(dimethylamido)hafnium]", "r²SCAN+rVV10": -0.91, "rev-vdW-DF2": -0.76, "optB88-vdW": -1.06}, {"member": "HfCl₄ [hafnium tetrachloride]", "r²SCAN+rVV10": -0.83, "rev-vdW-DF2": -0.68, "optB88-vdW": -0.92}, {"member": "MoCl₅ [molybdenum pentachloride]", "r²SCAN+rVV10": -1.92, "rev-vdW-DF2": -1.42, "optB88-vdW": -1.63}], "agreement": {"margin": 0.1, "all methods": {"on_each_member's_sign": {"agree": 3, "disagree": 0}, "on_each_pair's_order": {"agree": 2, "disagree": 0, "too_close_to_tell": 1}}, "rev-vdW-DF2 against r²SCAN+rVV10": {"on_each_member's_sign": {"agree": 3, "disagree": 0}, "on_each_pair's_order": {"agree": 2, "disagree": 0, "too_close_to_tell": 1}, "mean_difference": 0.267, "mean_absolute_difference_as_percent_of_the_mean_size": 21.9, "mean_absolute_difference_in_changes_between_members_as_percent_of_their_mean_size": 32.1}, "optB88-vdW against r²SCAN+rVV10": {"on_each_member's_sign": {"agree": 3, "disagree": 0}, "on_each_pair's_order": {"agree": 2, "disagree": 0, "too_close_to_tell": 1}, "mean_difference": 0.0167, "mean_absolute_difference_as_percent_of_the_mean_size": 14.5, "mean_absolute_difference_in_changes_between_members_as_percent_of_their_mean_size": 40.4}}}, {"quantity": "the whole precursor's adsorption energy on the layer with one molecule missing, in eV", "methods_and_checks": ["Plane-wave PAW DFT on slabs in the DFT code. Learned potentials proposed the structures, r²SCAN+rVV10 converged them, and any other method is a single point on those. Energies have no zero-point terms. Each member has the fastest of its searched reactions, by transition-state theory at 250 °C and 10 Pa, so the sort can change along the series. A product can fall back until its by-product leaves, or until a further step uses it up, which is assumed to take a second. An H atom that splits off an arriving molecule on a metal is assumed not to return. The layer is one packing in a small periodic cell, on an ideal slab, and a missing molecule repeats in every cell. A real layer has a range of gaps, and boundaries and dirt, and can spread aside to make room. A co-reactant can also change it, as by hydrolysing a silane's remaining ligands. So these numbers don't say whether a real film grows. No barrier in a layer has been checked against a measurement. Forty cases on layers were searched again, from another seed and with twice the effort. In r²SCAN+rVV10, 76 bound states moved by 0.06 eV on average (5% of the binding), and three were lower by 0.2 to 0.9 eV. 126 reactions' tops moved by 0.15 eV (13% of their mean distance from the gas's level): 12 were lower by 0.2 to 1.3 eV, and 14 higher by 0.2 to 1.0. So the fastest rate at 250 °C moved over a hundredfold on 17 of 75 faces. Both searches share their potentials and their rules for sites, and can miss the same path. These are calculated steps on ideal slabs, and no forecast of whether or where a film grows, even where the methods agree. A rule that we built on such steps called 22 of 50 published cases of selective deposition rightly (44%), where always saying “no selectivity” gets 25."], "members": [{"member": "Hf(NMe₂)₄ [tetrakis(dimethylamido)hafnium]", "r²SCAN+rVV10": -2.3, "rev-vdW-DF2": -1.66, "optB88-vdW": -1.68}, {"member": "HfCl₄ [hafnium tetrachloride]", "r²SCAN+rVV10": -3.54, "rev-vdW-DF2": -3.14, "optB88-vdW": -3.18}, {"member": "MoCl₅ [molybdenum pentachloride]", "r²SCAN+rVV10": -6.87, "rev-vdW-DF2": -6.26, "optB88-vdW": -6.23}], "agreement": {"margin": 0.1, "all methods": {"on_each_member's_sign": {"agree": 3, "disagree": 0}, "on_each_pair's_order": {"agree": 3, "disagree": 0}}, "rev-vdW-DF2 against r²SCAN+rVV10": {"on_each_member's_sign": {"agree": 3, "disagree": 0}, "on_each_pair's_order": {"agree": 3, "disagree": 0}, "mean_difference": 0.55, "mean_absolute_difference_as_percent_of_the_mean_size": 13.0, "mean_absolute_difference_in_changes_between_members_as_percent_of_their_mean_size": 5.3}, "optB88-vdW against r²SCAN+rVV10": {"on_each_member's_sign": {"agree": 3, "disagree": 0}, "on_each_pair's_order": {"agree": 3, "disagree": 0}, "mean_difference": 0.54, "mean_absolute_difference_as_percent_of_the_mean_size": 12.7, "mean_absolute_difference_in_changes_between_members_as_percent_of_their_mean_size": 6.1}}}]}